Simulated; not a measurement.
{"series": "Thermal ALD on Co(0001) with O3 and then H2", "what_changes": "the metal's precursor", "about": "These values are gathered from the members' own records, and the series may have further members that aren't given here. A pair of members is compared in the methods that have both. The methods disagree on it if two put it in opposite orders, each by more than any stated margin, and it's otherwise too close to tell if one is within that margin. Signs are counted likewise. A percentage is null where the mean size is within the margin. Agreement between methods doesn't show that they're right.", "quantities": [{"quantity": "the lowest temperature at which the film grows, limited or not, in K", "methods_and_checks": ["Our own mean-field simulations of thermal ALD on one face of the film, every 25 °C from 50 to 650 °C, with rate constants from plane-wave DFT: rev-vdW-DF2's structures and vibrations, and each functional's single points. Doses are 10 Pa of the precursor for 2 s and 100 Pa of each co-reactant for 10 s. optB88-vdW is close kin to rev-vdW-DF2, and RPBE has no dispersion, which can give a molecule a false barrier to landing. The model has only the film's own surface and buries free carbon only where a quantity says so, so it can miss the decomposition that ends a real window. It assumes that by-products never return, so that an uphill cycle can run, that a dose of Si or B limits itself, and that just one layer of a compound film can react in a cycle, and mixes freely. It also assumes that H and a co-reactant's own species don't crowd the precursor's, though in DFT's layers they do. Many windows rest on that, so a note gives rev-vdW-DF2's value with shared crowding where it differs. Each cycle has its own list of steps, whose choice can change a carbon-bearing precursor's growth hundreds of times, and decide whether there is any. A full layer can jam, since a step's products need their whole size in it, which can give a false lack of growth. Growth can be very sensitive to those sizes: making one residue 7% smaller cut one cycle's a hundredfold, and giving fragments that differ only in H their own sizes, in place of one, moved some onsets by over 200 K, in several functionals alike. Growth counts as the film's where it's near its composition, the precursor doesn't go on depositing with its residues, and no one foreign solid stays favoured, with over one atom a nm² of its foreign elements on the face, through all the doses (in unlimited growth, the precursor's) of the last cycle, or of most of the last ones where they swing. One usually is after some dose, so a real film may be impure. Growth doesn't count as self-limited where a longer dose of the precursor, or of a co-reactant with Al or Zn, was found to raise the deposit steeply, to several layers. All four functionals put every checked deposition from a halide, a carbonyl or RuO4 too far uphill, by about half of its enthalpy's mean size, so a lack of growth, or etching, may be false even where they agree. This model missed our pass mark against published processes (70% of each outcome right, and temperatures within 50 K, better than guessing their median and 75% in order). So did an earlier version, whose cases guided its changes. It ran at its own doses, on flat faces, and is fitted to no case, but wasn't built blind to any. Growth counted, self-limited or not, at any temperature that the paper tried, unless one foreign solid stayed favoured. The figures are rev-vdW-DF2's. Its new cases are too few for a pass. Of 6 processes that grew the metal, it grew it in 3, but all of those are just old cases with one more dose. In 6 that grew an oxide or a nitride, it grew no metal, but nothing else either. For 7 precursors, its temperatures of decomposition were a mean 219 K from the published ones (42% of the absolute temperature; +162 K with its sign), or 120 K (23%; +40 K) if their carbon can become graphite, against 85 K for guessing their median. Many of the published ones are only upper bounds, and one is disputed. On the old cases, which are no test of the changes, it grew the metal in 19 of the 24 that did (RPBE in 4, and rev-vdW-DF2 in 2 if every adsorbate crowds every other), and wrongly in 3 of the 11 that didn't. It was off by 78 K (16%; +58 K) in 18 lowest reported temperatures of growth, against 47 K for guessing, and by 267 K (50%; +255 K) in 8 of decomposition, or 126 K (24%; +37 K) with graphite, against 86 K. Temperatures outside 50 to 650 °C count as those ends, and without graphite 9 of the 15 precursors didn't decompose below 650 °C. Most of the processes that grew the metal burn the ligands of Ru, Rh or Ir, and none confirms the model's growth from a chloride, or of a silicide or an aluminide. The model also missed our pass mark on published processes for Co, Cu, Ni, Pt, W and four nitrides, with no silicide or aluminide among them. They were listed beforehand, but the model was then changed after runs on closely related cycles, and a few weren't calculated. In rev-vdW-DF2 it grew the metal in 13 of 15 that did (7 if every adsorbate crowds every other, and 4 in RPBE), though two of those were only a Cu precursor's own decomposition. The count stayed at 13 until more of nitrogen's steps were added, which made it 14, but that came after these results had been seen, so the gain is no test. It grew the metal in just 2 of 12 more that had been set aside as poorer tests. It grew a conducting nitride in 2 of 10 that did, and only from 450 °C. Of 28 that gave an oxide, another nitride or nothing, it wrongly grew the conductor in 11 (4 with that crowding), and nothing in 14. With O₂ or O₃ as the only co-reactant, all 12 processes of Co, Cu, Ni and W really gave oxides, but it gave the metal in 7. It was off by a mean 122 K (23% of the absolute temperature; +89 K with its sign) in 11 lowest reported temperatures of growth, most of all on the nitrides, against 79 K for guessing their median. In 11 temperatures of decomposition, many only bounds and none on Cu or Ni, it was off by 264 K (51%; +264 K), or 135 K (26%; +84 K) with graphite, against 66 K. Those figures count as 650 °C the 2 that didn't grow below that, and the 7 that didn't decompose (1 with graphite)."], "members": [{"member": "Co(CH2CHCH2)(CO)3", "note": "With shared crowding, 548 K. The cycles already deposit from 348 K in r²SCAN+rVV10 (solid C), and only the favouring of that solid keeps this from counting. How much of it would form wasn't calculated. At 250 °C rev-vdW-DF2 favours solid C after Co(CH2CHCH2)(CO)3, by 1.08 eV an atom; and Co3O4 after O3, by 0.87 eV an atom. The model keeps such atoms on top, for another dose to remove, so a real film may be less pure, or that solid. With no Hubbard U, rev-vdW-DF2 forms CoO from its elements with a static energy of -1.58 eV, 32% less in size than r²SCAN+rVV10's -2.33, so it may miss an oxide. The precursor's carbon has no sink in the model's main runs, so any that stays shuts the face, and limits the growth by assumption. A lack of deposition by the precursor alone, or a window's upper end, is therefore no sign that it's stable. In the other limit, if its carbon can also become graphite with no barrier, which may be too easy, the precursor alone first goes on depositing at 100 °C in rev-vdW-DF2. Only bare C atoms and chains become graphite, so any other fragments can jam the face, and delay that by over 100 K. CoO leaves as fast as its vapour pressure in the model allows at 650 °C in RPBE. That rate is an upper bound, and the pressure can be several powers of ten off, so any etching, onset or end of growth there is unsure. Near or below the simulated amounts of C*, DFT's layers rebuild the face or react, so their saturation is unsure, and a real face may go on reacting.", "rev-vdW-DF2": 348.0, "r²SCAN+rVV10": 373.0, "optB88-vdW": 373.0, "RPBE": 398.0}, {"member": "Co(CO)3(NO)", "note": "With shared crowding, 923 K. The cycles already deposit from 448 K in rev-vdW-DF2 (solid CoN), and only the favouring of that solid keeps this from counting. How much of it would form wasn't calculated. At 225 °C rev-vdW-DF2 favours solid CoN (which is unstable to its elements at 300 °C, and so stands for an impure film) after Co(CO)3(NO), by 0.22 eV an atom; and Co3O4 after O3, by 0.88 eV an atom. The model keeps such atoms on top, for another dose to remove, so a real film may be less pure, or that solid. With no Hubbard U, rev-vdW-DF2 forms CoO from its elements with a static energy of -1.58 eV, 32% less in size than r²SCAN+rVV10's -2.33, so it may miss an oxide. At 325 to 400 °C in RPBE the deposit rises in step with the precursor's dose, though the precursor alone deposits almost nothing. That run has only the shared steps, and may crowd the precursor's own O, N or Si differently, so either result may be false. The precursor's carbon has no sink in the model's main runs, so any that stays shuts the face, and limits the growth by assumption. A lack of deposition by the precursor alone, or a window's upper end, is therefore no sign that it's stable. In the other limit, if its carbon can also become graphite with no barrier, which may be too easy, the precursor alone first goes on depositing at 225 °C in rev-vdW-DF2. Only bare C atoms and chains become graphite, so any other fragments can jam the face, and delay that by over 100 K. CoO leaves as fast as its vapour pressure in the model allows at 650 °C in RPBE. That rate is an upper bound, and the pressure can be several powers of ten off, so any etching, onset or end of growth there is unsure.", "r²SCAN+rVV10": 348.0, "RPBE": 448.0}, {"member": "Co(EtCp)2", "note": "None up to 923 K in RPBE. With shared crowding, 573 K. The cycles already deposit from 398 K in rev-vdW-DF2 (solid C), 423 K in r²SCAN+rVV10 (solid C) and 423 K in optB88-vdW (solid C), and only the favouring of that solid keeps this from counting. How much of it would form wasn't calculated. At 275 °C rev-vdW-DF2 favours solid C after Co(EtCp)2, by 0.79 eV an atom; and Co3O4 after O3, by 0.85 eV an atom. The model keeps such atoms on top, for another dose to remove, so a real film may be less pure, or that solid. With no Hubbard U, rev-vdW-DF2 forms CoO from its elements with a static energy of -1.58 eV, 32% less in size than r²SCAN+rVV10's -2.33, so it may miss an oxide. The precursor's carbon has no sink in the model's main runs, so any that stays shuts the face, and limits the growth by assumption. A lack of deposition by the precursor alone, or a window's upper end, is therefore no sign that it's stable. In the other limit, if its carbon can also become graphite with no barrier, which may be too easy, the precursor alone first goes on depositing at 200 °C in rev-vdW-DF2. Only bare C atoms and chains become graphite, so any other fragments can jam the face, and delay that by over 100 K. CoO leaves as fast as its vapour pressure in the model allows at 650 °C in RPBE. That rate is an upper bound, and the pressure can be several powers of ten off, so any etching, onset or end of growth there is unsure. Near or below the simulated amounts of C*, DFT's layers rebuild the face or react, so their saturation is unsure, and a real face may go on reacting.", "rev-vdW-DF2": 423.0, "r²SCAN+rVV10": 448.0, "optB88-vdW": 448.0}, {"member": "Co(Me-amd)2", "note": "None up to 923 K in RPBE. With shared crowding, 573 K. At 325 °C rev-vdW-DF2 favours solid C after Co(Me-amd)2, by 0.78 eV an atom; and Co3O4 after O3, by 0.82 eV an atom. The model keeps such atoms on top, for another dose to remove, so a real film may be less pure, or that solid. With no Hubbard U, rev-vdW-DF2 forms CoO from its elements with a static energy of -1.58 eV, 32% less in size than r²SCAN+rVV10's -2.33, so it may miss an oxide. The precursor's carbon has no sink in the model's main runs, so any that stays shuts the face, and limits the growth by assumption. A lack of deposition by the precursor alone, or a window's upper end, is therefore no sign that it's stable. In the other limit, if its carbon can also become graphite with no barrier, which may be too easy, the precursor alone first goes on depositing at 250 °C in rev-vdW-DF2. Only bare C atoms and chains become graphite, so any other fragments can jam the face, and delay that by over 100 K. CoO leaves as fast as its vapour pressure in the model allows at 650 °C in RPBE. That rate is an upper bound, and the pressure can be several powers of ten off, so any etching, onset or end of growth there is unsure. Each functional takes free Co(Me-amd)2 at its own lowest spin, with 1 unpaired electron in rev-vdW-DF2, but 3 in r²SCAN+rVV10. On the face they all began from rev-vdW-DF2's spin, so one that favours another may bind it too weakly, by up to several tenths of an eV. Near or below the simulated amounts of C*, DFT's layers rebuild the face or react, so their saturation is unsure, and a real face may go on reacting.", "rev-vdW-DF2": 523.0, "r²SCAN+rVV10": 498.0}, {"member": "Co(acac)2", "note": "None up to 923 K in RPBE. With shared crowding, 548 K. At 275 °C rev-vdW-DF2 favours solid C after Co(acac)2, by 1.00 eV an atom; and Co3O4 after O3, by 0.85 eV an atom. The model keeps such atoms on top, for another dose to remove, so a real film may be less pure, or that solid. With no Hubbard U, rev-vdW-DF2 forms CoO from its elements with a static energy of -1.58 eV, 32% less in size than r²SCAN+rVV10's -2.33, so it may miss an oxide. The precursor's carbon has no sink in the model's main runs, so any that stays shuts the face, and limits the growth by assumption. A lack of deposition by the precursor alone, or a window's upper end, is therefore no sign that it's stable. In the other limit, if its carbon can also become graphite with no barrier, which may be too easy, the precursor alone first goes on depositing at 150 °C in rev-vdW-DF2. Only bare C atoms and chains become graphite, so any other fragments can jam the face, and delay that by over 100 K. CoO leaves as fast as its vapour pressure in the model allows at 650 °C in RPBE. That rate is an upper bound, and the pressure can be several powers of ten off, so any etching, onset or end of growth there is unsure. Each functional takes free Co(acac)2 at its own lowest spin, with 1 unpaired electron in rev-vdW-DF2, but 3 in r²SCAN+rVV10. On the face they all began from rev-vdW-DF2's spin, so one that favours another may bind it too weakly, by up to several tenths of an eV. Near or below the simulated amounts of C*, DFT's layers rebuild the face or react, so their saturation is unsure, and a real face may go on reacting.", "rev-vdW-DF2": 398.0, "r²SCAN+rVV10": 423.0, "optB88-vdW": 423.0}, {"member": "Co(acac)3", "note": "None up to 923 K in RPBE. With shared crowding, 548 K. At 275 °C rev-vdW-DF2 favours solid C after Co(acac)3, by 0.77 eV an atom; and Co3O4 after O3, by 0.85 eV an atom. The model keeps such atoms on top, for another dose to remove, so a real film may be less pure, or that solid. With no Hubbard U, rev-vdW-DF2 forms CoO from its elements with a static energy of -1.58 eV, 32% less in size than r²SCAN+rVV10's -2.33, so it may miss an oxide. As the precursor lands, a ligand already lets go of much of its hold on the metal, so its binding includes that, and its first barriers aren't those of the whole molecule. Whether a search finds such a form is partly chance, and can make similar precursors' binding differ by over 2 eV. The precursor's carbon has no sink in the model's main runs, so any that stays shuts the face, and limits the growth by assumption. A lack of deposition by the precursor alone, or a window's upper end, is therefore no sign that it's stable. In the other limit, if its carbon can also become graphite with no barrier, which may be too easy, the precursor alone first goes on depositing at 175 °C in rev-vdW-DF2. Only bare C atoms and chains become graphite, so any other fragments can jam the face, and delay that by over 100 K. CoO leaves as fast as its vapour pressure in the model allows at 650 °C in RPBE. That rate is an upper bound, and the pressure can be several powers of ten off, so any etching, onset or end of growth there is unsure. Near or below the simulated amounts of C*, DFT's layers rebuild the face or react, so their saturation is unsure, and a real face may go on reacting.", "rev-vdW-DF2": 398.0, "r²SCAN+rVV10": 423.0, "optB88-vdW": 423.0}, {"member": "Co(iPr-amd)2", "note": "None up to 923 K in RPBE. With shared crowding, 548 K. The cycles already deposit from 423 K in r²SCAN+rVV10 (solid C), and only the favouring of that solid keeps this from counting. How much of it would form wasn't calculated. At 375 °C rev-vdW-DF2 favours solid C after Co(iPr-amd)2, by 0.70 eV an atom; and Co3O4 after O3, by 0.79 eV an atom. The model keeps such atoms on top, for another dose to remove, so a real film may be less pure, or that solid. With no Hubbard U, rev-vdW-DF2 forms CoO from its elements with a static energy of -1.58 eV, 32% less in size than r²SCAN+rVV10's -2.33, so it may miss an oxide. As the precursor lands, a ligand already lets go of much of its hold on the metal, so its binding includes that, and its first barriers aren't those of the whole molecule. Whether a search finds such a form is partly chance, and can make similar precursors' binding differ by over 2 eV. The precursor's carbon has no sink in the model's main runs, so any that stays shuts the face, and limits the growth by assumption. A lack of deposition by the precursor alone, or a window's upper end, is therefore no sign that it's stable. In the other limit, if its carbon can also become graphite with no barrier, which may be too easy, the precursor alone first goes on depositing at 375 °C in rev-vdW-DF2. Only bare C atoms and chains become graphite, so any other fragments can jam the face, and delay that by over 100 K. CoO leaves as fast as its vapour pressure in the model allows at 650 °C in RPBE. That rate is an upper bound, and the pressure can be several powers of ten off, so any etching, onset or end of growth there is unsure. Each functional takes free Co(iPr-amd)2 at its own lowest spin, with 1 unpaired electron in rev-vdW-DF2, but 3 in r²SCAN+rVV10 and 3 in RPBE. On the face they all began from rev-vdW-DF2's spin, so one that favours another may bind it too weakly, by up to several tenths of an eV. Near or below the simulated amounts of C*, DFT's layers rebuild the face or react, so their saturation is unsure, and a real face may go on reacting.", "rev-vdW-DF2": 598.0, "optB88-vdW": 573.0}, {"member": "Co(tmeda)Cl2", "note": "With shared crowding, 548 K. How much of it would form wasn't calculated. At 325 °C rev-vdW-DF2 favours solid Co3O4 after O3, by 0.82 eV an atom. The model keeps such atoms on top, for another dose to remove, so a real film may be less pure, or that solid. With no Hubbard U, rev-vdW-DF2 forms CoO from its elements with a static energy of -1.58 eV, 32% less in size than r²SCAN+rVV10's -2.33, so it may miss an oxide. The precursor's carbon has no sink in the model's main runs, so any that stays shuts the face, and limits the growth by assumption. A lack of deposition by the precursor alone, or a window's upper end, is therefore no sign that it's stable. In the other limit, if its carbon can also become graphite with no barrier, which may be too easy, the precursor alone still stops up to 650 °C in rev-vdW-DF2. Other residues, or fragments that don't reach bare C, can still shut the face, so that is no sign of stability either. CoO leaves as fast as its vapour pressure in the model allows at 650 °C in RPBE. That rate is an upper bound, and the pressure can be several powers of ten off, so any etching, onset or end of growth there is unsure.", "rev-vdW-DF2": 498.0, "r²SCAN+rVV10": 523.0, "optB88-vdW": 498.0, "RPBE": 548.0}, {"member": "Co2(CO)8", "note": "Perhaps lower in rev-vdW-DF2, r²SCAN+rVV10, optB88-vdW and RPBE. With shared crowding, 548 K. At 50 °C rev-vdW-DF2 favours solid Co3O4 after O3, by 0.99 eV an atom; and Co3O4 after H2, by 0.75 eV an atom. The model keeps such atoms on top, for another dose to remove, so a real film may be less pure, or that solid. With no Hubbard U, rev-vdW-DF2 forms CoO from its elements with a static energy of -1.58 eV, 32% less in size than r²SCAN+rVV10's -2.33, so it may miss an oxide. The precursor's carbon has no sink in the model's main runs, so any that stays shuts the face, and limits the growth by assumption. A lack of deposition by the precursor alone, or a window's upper end, is therefore no sign that it's stable. In the other limit, if its carbon can also become graphite with no barrier, which may be too easy, the precursor alone first goes on depositing at 50 °C in rev-vdW-DF2. Only bare C atoms and chains become graphite, so any other fragments can jam the face, and delay that by over 100 K. CoO leaves as fast as its vapour pressure in the model allows at 650 °C in RPBE. That rate is an upper bound, and the pressure can be several powers of ten off, so any etching, onset or end of growth there is unsure.", "rev-vdW-DF2": 323.0, "r²SCAN+rVV10": 323.0, "optB88-vdW": 323.0, "RPBE": 323.0}, {"member": "CoCp(CO)2", "note": "Perhaps lower in r²SCAN+rVV10. With shared crowding, 573 K. How much of it would form wasn't calculated. At 300 °C rev-vdW-DF2 favours solid C after CoCp(CO)2, by 1.13 eV an atom; and Co3O4 after O3, by 0.84 eV an atom. The model keeps such atoms on top, for another dose to remove, so a real film may be less pure, or that solid. With no Hubbard U, rev-vdW-DF2 forms CoO from its elements with a static energy of -1.58 eV, 32% less in size than r²SCAN+rVV10's -2.33, so it may miss an oxide. The precursor's carbon has no sink in the model's main runs, so any that stays shuts the face, and limits the growth by assumption. A lack of deposition by the precursor alone, or a window's upper end, is therefore no sign that it's stable. In the other limit, if its carbon can also become graphite with no barrier, which may be too easy, the precursor alone first goes on depositing at 225 °C in rev-vdW-DF2. Only bare C atoms and chains become graphite, so any other fragments can jam the face, and delay that by over 100 K. CoO leaves as fast as its vapour pressure in the model allows at 650 °C in RPBE. That rate is an upper bound, and the pressure can be several powers of ten off, so any etching, onset or end of growth there is unsure. At 175 °C in rev-vdW-DF2; 200 °C in r²SCAN+rVV10 the cycles don't settle, but swing, and their mean is given. Such swings need the model's uniform layer, and may not be real.", "r²SCAN+rVV10": 323.0, "optB88-vdW": 498.0, "RPBE": 548.0}, {"member": "CoCp2", "note": "None up to 923 K in RPBE. With shared crowding, 573 K. How much of it would form wasn't calculated. At 300 °C rev-vdW-DF2 favours solid C after CoCp2, by 0.90 eV an atom; and Co3O4 after O3, by 0.84 eV an atom. The model keeps such atoms on top, for another dose to remove, so a real film may be less pure, or that solid. With no Hubbard U, rev-vdW-DF2 forms CoO from its elements with a static energy of -1.58 eV, 32% less in size than r²SCAN+rVV10's -2.33, so it may miss an oxide. The precursor's carbon has no sink in the model's main runs, so any that stays shuts the face, and limits the growth by assumption. A lack of deposition by the precursor alone, or a window's upper end, is therefore no sign that it's stable. In the other limit, if its carbon can also become graphite with no barrier, which may be too easy, the precursor alone first goes on depositing at 200 °C in rev-vdW-DF2. Only bare C atoms and chains become graphite, so any other fragments can jam the face, and delay that by over 100 K. CoO leaves as fast as its vapour pressure in the model allows at 650 °C in RPBE. That rate is an upper bound, and the pressure can be several powers of ten off, so any etching, onset or end of growth there is unsure. At 150 °C in rev-vdW-DF2; 175 °C in optB88-vdW the cycles don't settle, but swing, and their mean is given. Such swings need the model's uniform layer, and may not be real.", "rev-vdW-DF2": 448.0, "r²SCAN+rVV10": 423.0, "optB88-vdW": 498.0}, {"member": "CoH(PF3)4", "note": "None up to 923 K in rev-vdW-DF2, optB88-vdW and RPBE. The cycles already deposit from 448 K in rev-vdW-DF2 (solid Co2P) and 373 K in optB88-vdW (solid Co3O4), and only the favouring of that solid keeps this from counting. How much of it would form wasn't calculated. With no Hubbard U, rev-vdW-DF2 forms CoO from its elements with a static energy of -1.58 eV, 32% less in size than r²SCAN+rVV10's -2.33, so it may miss an oxide. CoO leaves as fast as its vapour pressure in the model allows at 650 °C in RPBE. That rate is an upper bound, and the pressure can be several powers of ten off, so any etching, onset or end of growth there is unsure. Growth counts as self-limited at 500 to 600 °C in rev-vdW-DF2, though it's unlimited at a lower temperature. Only thresholds tell the two apart, so it may still rise in step with the dose. ", "r²SCAN+rVV10": 448.0}]}, {"quantity": "the lowest temperature at which the precursor by itself goes on depositing its metal, or a carbide, nitride, oxide or phosphide of it, in K", "methods_and_checks": ["Our own mean-field simulations of thermal ALD on one face of the film, every 25 °C from 50 to 650 °C, with rate constants from plane-wave DFT: rev-vdW-DF2's structures and vibrations, and each functional's single points. Doses are 10 Pa of the precursor for 2 s and 100 Pa of each co-reactant for 10 s. optB88-vdW is close kin to rev-vdW-DF2, and RPBE has no dispersion, which can give a molecule a false barrier to landing. The model has only the film's own surface and buries free carbon only where a quantity says so, so it can miss the decomposition that ends a real window. It assumes that by-products never return, so that an uphill cycle can run, that a dose of Si or B limits itself, and that just one layer of a compound film can react in a cycle, and mixes freely. It also assumes that H and a co-reactant's own species don't crowd the precursor's, though in DFT's layers they do. Many windows rest on that, so a note gives rev-vdW-DF2's value with shared crowding where it differs. Each cycle has its own list of steps, whose choice can change a carbon-bearing precursor's growth hundreds of times, and decide whether there is any. A full layer can jam, since a step's products need their whole size in it, which can give a false lack of growth. Growth can be very sensitive to those sizes: making one residue 7% smaller cut one cycle's a hundredfold, and giving fragments that differ only in H their own sizes, in place of one, moved some onsets by over 200 K, in several functionals alike. Growth counts as the film's where it's near its composition, the precursor doesn't go on depositing with its residues, and no one foreign solid stays favoured, with over one atom a nm² of its foreign elements on the face, through all the doses (in unlimited growth, the precursor's) of the last cycle, or of most of the last ones where they swing. One usually is after some dose, so a real film may be impure. Growth doesn't count as self-limited where a longer dose of the precursor, or of a co-reactant with Al or Zn, was found to raise the deposit steeply, to several layers. All four functionals put every checked deposition from a halide, a carbonyl or RuO4 too far uphill, by about half of its enthalpy's mean size, so a lack of growth, or etching, may be false even where they agree. This model missed our pass mark against published processes (70% of each outcome right, and temperatures within 50 K, better than guessing their median and 75% in order). So did an earlier version, whose cases guided its changes. It ran at its own doses, on flat faces, and is fitted to no case, but wasn't built blind to any. Growth counted, self-limited or not, at any temperature that the paper tried, unless one foreign solid stayed favoured. The figures are rev-vdW-DF2's. Its new cases are too few for a pass. Of 6 processes that grew the metal, it grew it in 3, but all of those are just old cases with one more dose. In 6 that grew an oxide or a nitride, it grew no metal, but nothing else either. For 7 precursors, its temperatures of decomposition were a mean 219 K from the published ones (42% of the absolute temperature; +162 K with its sign), or 120 K (23%; +40 K) if their carbon can become graphite, against 85 K for guessing their median. Many of the published ones are only upper bounds, and one is disputed. On the old cases, which are no test of the changes, it grew the metal in 19 of the 24 that did (RPBE in 4, and rev-vdW-DF2 in 2 if every adsorbate crowds every other), and wrongly in 3 of the 11 that didn't. It was off by 78 K (16%; +58 K) in 18 lowest reported temperatures of growth, against 47 K for guessing, and by 267 K (50%; +255 K) in 8 of decomposition, or 126 K (24%; +37 K) with graphite, against 86 K. Temperatures outside 50 to 650 °C count as those ends, and without graphite 9 of the 15 precursors didn't decompose below 650 °C. Most of the processes that grew the metal burn the ligands of Ru, Rh or Ir, and none confirms the model's growth from a chloride, or of a silicide or an aluminide. The model also missed our pass mark on published processes for Co, Cu, Ni, Pt, W and four nitrides, with no silicide or aluminide among them. They were listed beforehand, but the model was then changed after runs on closely related cycles, and a few weren't calculated. In rev-vdW-DF2 it grew the metal in 13 of 15 that did (7 if every adsorbate crowds every other, and 4 in RPBE), though two of those were only a Cu precursor's own decomposition. The count stayed at 13 until more of nitrogen's steps were added, which made it 14, but that came after these results had been seen, so the gain is no test. It grew the metal in just 2 of 12 more that had been set aside as poorer tests. It grew a conducting nitride in 2 of 10 that did, and only from 450 °C. Of 28 that gave an oxide, another nitride or nothing, it wrongly grew the conductor in 11 (4 with that crowding), and nothing in 14. With O₂ or O₃ as the only co-reactant, all 12 processes of Co, Cu, Ni and W really gave oxides, but it gave the metal in 7. It was off by a mean 122 K (23% of the absolute temperature; +89 K with its sign) in 11 lowest reported temperatures of growth, most of all on the nitrides, against 79 K for guessing their median. In 11 temperatures of decomposition, many only bounds and none on Cu or Ni, it was off by 264 K (51%; +264 K), or 135 K (26%; +84 K) with graphite, against 66 K. Those figures count as 650 °C the 2 that didn't grow below that, and the 7 that didn't decompose (1 with graphite)."], "members": [{"member": "Co(CH2CHCH2)(CO)3", "note": "No temperature can be given in rev-vdW-DF2, optB88-vdW and RPBE. With shared crowding, 748 K. With no Hubbard U, rev-vdW-DF2 forms CoO from its elements with a static energy of -1.58 eV, 32% less in size than r²SCAN+rVV10's -2.33, so it may miss an oxide. The precursor's carbon has no sink in the model's main runs, so any that stays shuts the face, and limits the growth by assumption. A lack of deposition by the precursor alone, or a window's upper end, is therefore no sign that it's stable. In the other limit, if its carbon can also become graphite with no barrier, which may be too easy, the precursor alone first goes on depositing at 100 °C in rev-vdW-DF2. Only bare C atoms and chains become graphite, so any other fragments can jam the face, and delay that by over 100 K. Near or below the simulated amounts of C*, DFT's layers rebuild the face or react, so their saturation is unsure, and a real face may go on reacting."}, {"member": "Co(CO)3(NO)", "note": "No temperature can be given in RPBE. With no Hubbard U, rev-vdW-DF2 forms CoO from its elements with a static energy of -1.58 eV, 32% less in size than r²SCAN+rVV10's -2.33, so it may miss an oxide. At 325 to 400 °C in RPBE the deposit rises in step with the precursor's dose, though the precursor alone deposits almost nothing. That run has only the shared steps, and may crowd the precursor's own O, N or Si differently, so either result may be false. The precursor's carbon has no sink in the model's main runs, so any that stays shuts the face, and limits the growth by assumption. A lack of deposition by the precursor alone, or a window's upper end, is therefore no sign that it's stable. In the other limit, if its carbon can also become graphite with no barrier, which may be too easy, the precursor alone first goes on depositing at 225 °C in rev-vdW-DF2. Only bare C atoms and chains become graphite, so any other fragments can jam the face, and delay that by over 100 K.", "rev-vdW-DF2": 498.0, "r²SCAN+rVV10": 448.0, "optB88-vdW": 498.0}, {"member": "Co(EtCp)2", "note": "No temperature can be given in rev-vdW-DF2, r²SCAN+rVV10, optB88-vdW and RPBE. The precursor's carbon has no sink in the model's main runs, so any that stays shuts the face, and limits the growth by assumption. A lack of deposition by the precursor alone, or a window's upper end, is therefore no sign that it's stable. In the other limit, if its carbon can also become graphite with no barrier, which may be too easy, the precursor alone first goes on depositing at 200 °C in rev-vdW-DF2. Only bare C atoms and chains become graphite, so any other fragments can jam the face, and delay that by over 100 K. Near or below the simulated amounts of C*, DFT's layers rebuild the face or react, so their saturation is unsure, and a real face may go on reacting."}, {"member": "Co(Me-amd)2", "note": "No temperature can be given in rev-vdW-DF2, r²SCAN+rVV10, optB88-vdW and RPBE. The precursor's carbon has no sink in the model's main runs, so any that stays shuts the face, and limits the growth by assumption. A lack of deposition by the precursor alone, or a window's upper end, is therefore no sign that it's stable. In the other limit, if its carbon can also become graphite with no barrier, which may be too easy, the precursor alone first goes on depositing at 250 °C in rev-vdW-DF2. Only bare C atoms and chains become graphite, so any other fragments can jam the face, and delay that by over 100 K. Each functional takes free Co(Me-amd)2 at its own lowest spin, with 1 unpaired electron in rev-vdW-DF2, but 3 in r²SCAN+rVV10. On the face they all began from rev-vdW-DF2's spin, so one that favours another may bind it too weakly, by up to several tenths of an eV. Near or below the simulated amounts of C*, DFT's layers rebuild the face or react, so their saturation is unsure, and a real face may go on reacting."}, {"member": "Co(acac)2", "note": "No temperature can be given in rev-vdW-DF2, r²SCAN+rVV10, optB88-vdW and RPBE. With no Hubbard U, rev-vdW-DF2 forms CoO from its elements with a static energy of -1.58 eV, 32% less in size than r²SCAN+rVV10's -2.33, so it may miss an oxide. The precursor's carbon has no sink in the model's main runs, so any that stays shuts the face, and limits the growth by assumption. A lack of deposition by the precursor alone, or a window's upper end, is therefore no sign that it's stable. In the other limit, if its carbon can also become graphite with no barrier, which may be too easy, the precursor alone first goes on depositing at 150 °C in rev-vdW-DF2. Only bare C atoms and chains become graphite, so any other fragments can jam the face, and delay that by over 100 K. Each functional takes free Co(acac)2 at its own lowest spin, with 1 unpaired electron in rev-vdW-DF2, but 3 in r²SCAN+rVV10. On the face they all began from rev-vdW-DF2's spin, so one that favours another may bind it too weakly, by up to several tenths of an eV. Near or below the simulated amounts of C*, DFT's layers rebuild the face or react, so their saturation is unsure, and a real face may go on reacting."}, {"member": "Co(acac)3", "note": "No temperature can be given in rev-vdW-DF2, r²SCAN+rVV10, optB88-vdW and RPBE. With no Hubbard U, rev-vdW-DF2 forms CoO from its elements with a static energy of -1.58 eV, 32% less in size than r²SCAN+rVV10's -2.33, so it may miss an oxide. As the precursor lands, a ligand already lets go of much of its hold on the metal, so its binding includes that, and its first barriers aren't those of the whole molecule. Whether a search finds such a form is partly chance, and can make similar precursors' binding differ by over 2 eV. The precursor's carbon has no sink in the model's main runs, so any that stays shuts the face, and limits the growth by assumption. A lack of deposition by the precursor alone, or a window's upper end, is therefore no sign that it's stable. In the other limit, if its carbon can also become graphite with no barrier, which may be too easy, the precursor alone first goes on depositing at 175 °C in rev-vdW-DF2. Only bare C atoms and chains become graphite, so any other fragments can jam the face, and delay that by over 100 K. Near or below the simulated amounts of C*, DFT's layers rebuild the face or react, so their saturation is unsure, and a real face may go on reacting."}, {"member": "Co(iPr-amd)2", "note": "No temperature can be given in rev-vdW-DF2, r²SCAN+rVV10, optB88-vdW and RPBE. As the precursor lands, a ligand already lets go of much of its hold on the metal, so its binding includes that, and its first barriers aren't those of the whole molecule. Whether a search finds such a form is partly chance, and can make similar precursors' binding differ by over 2 eV. The precursor's carbon has no sink in the model's main runs, so any that stays shuts the face, and limits the growth by assumption. A lack of deposition by the precursor alone, or a window's upper end, is therefore no sign that it's stable. In the other limit, if its carbon can also become graphite with no barrier, which may be too easy, the precursor alone first goes on depositing at 375 °C in rev-vdW-DF2. Only bare C atoms and chains become graphite, so any other fragments can jam the face, and delay that by over 100 K. Each functional takes free Co(iPr-amd)2 at its own lowest spin, with 1 unpaired electron in rev-vdW-DF2, but 3 in r²SCAN+rVV10 and 3 in RPBE. On the face they all began from rev-vdW-DF2's spin, so one that favours another may bind it too weakly, by up to several tenths of an eV. Near or below the simulated amounts of C*, DFT's layers rebuild the face or react, so their saturation is unsure, and a real face may go on reacting."}, {"member": "Co(tmeda)Cl2", "note": "No temperature can be given in rev-vdW-DF2, r²SCAN+rVV10, optB88-vdW and RPBE. The precursor's carbon has no sink in the model's main runs, so any that stays shuts the face, and limits the growth by assumption. A lack of deposition by the precursor alone, or a window's upper end, is therefore no sign that it's stable. In the other limit, if its carbon can also become graphite with no barrier, which may be too easy, the precursor alone still stops up to 650 °C in rev-vdW-DF2. Other residues, or fragments that don't reach bare C, can still shut the face, so that is no sign of stability either."}, {"member": "Co2(CO)8", "note": "Perhaps lower in rev-vdW-DF2, r²SCAN+rVV10, optB88-vdW and RPBE. With no Hubbard U, rev-vdW-DF2 forms CoO from its elements with a static energy of -1.58 eV, 32% less in size than r²SCAN+rVV10's -2.33, so it may miss an oxide. The precursor's carbon has no sink in the model's main runs, so any that stays shuts the face, and limits the growth by assumption. A lack of deposition by the precursor alone, or a window's upper end, is therefore no sign that it's stable. In the other limit, if its carbon can also become graphite with no barrier, which may be too easy, the precursor alone first goes on depositing at 50 °C in rev-vdW-DF2. Only bare C atoms and chains become graphite, so any other fragments can jam the face, and delay that by over 100 K.", "rev-vdW-DF2": 323.0, "r²SCAN+rVV10": 323.0, "optB88-vdW": 323.0, "RPBE": 323.0}, {"member": "CoCp(CO)2", "note": "No temperature can be given in rev-vdW-DF2, r²SCAN+rVV10, optB88-vdW and RPBE. With no Hubbard U, rev-vdW-DF2 forms CoO from its elements with a static energy of -1.58 eV, 32% less in size than r²SCAN+rVV10's -2.33, so it may miss an oxide. The precursor's carbon has no sink in the model's main runs, so any that stays shuts the face, and limits the growth by assumption. A lack of deposition by the precursor alone, or a window's upper end, is therefore no sign that it's stable. In the other limit, if its carbon can also become graphite with no barrier, which may be too easy, the precursor alone first goes on depositing at 225 °C in rev-vdW-DF2. Only bare C atoms and chains become graphite, so any other fragments can jam the face, and delay that by over 100 K."}, {"member": "CoCp2", "note": "No temperature can be given in rev-vdW-DF2, r²SCAN+rVV10, optB88-vdW and RPBE. The precursor's carbon has no sink in the model's main runs, so any that stays shuts the face, and limits the growth by assumption. A lack of deposition by the precursor alone, or a window's upper end, is therefore no sign that it's stable. In the other limit, if its carbon can also become graphite with no barrier, which may be too easy, the precursor alone first goes on depositing at 200 °C in rev-vdW-DF2. Only bare C atoms and chains become graphite, so any other fragments can jam the face, and delay that by over 100 K."}, {"member": "CoH(PF3)4", "note": "None up to 923 K in RPBE. Perhaps lower in optB88-vdW.", "rev-vdW-DF2": 348.0, "r²SCAN+rVV10": 573.0, "optB88-vdW": 323.0}]}, {"quantity": "the lowest temperature at which one dose of the precursor by itself leaves a C atom a nm² in broken ligands, in K", "methods_and_checks": ["Our own mean-field simulations of thermal ALD on one face of the film, every 25 °C from 50 to 650 °C, with rate constants from plane-wave DFT: rev-vdW-DF2's structures and vibrations, and each functional's single points. Doses are 10 Pa of the precursor for 2 s and 100 Pa of each co-reactant for 10 s. optB88-vdW is close kin to rev-vdW-DF2, and RPBE has no dispersion, which can give a molecule a false barrier to landing. The model has only the film's own surface and buries free carbon only where a quantity says so, so it can miss the decomposition that ends a real window. It assumes that by-products never return, so that an uphill cycle can run, that a dose of Si or B limits itself, and that just one layer of a compound film can react in a cycle, and mixes freely. It also assumes that H and a co-reactant's own species don't crowd the precursor's, though in DFT's layers they do. Many windows rest on that, so a note gives rev-vdW-DF2's value with shared crowding where it differs. Each cycle has its own list of steps, whose choice can change a carbon-bearing precursor's growth hundreds of times, and decide whether there is any. A full layer can jam, since a step's products need their whole size in it, which can give a false lack of growth. Growth can be very sensitive to those sizes: making one residue 7% smaller cut one cycle's a hundredfold, and giving fragments that differ only in H their own sizes, in place of one, moved some onsets by over 200 K, in several functionals alike. Growth counts as the film's where it's near its composition, the precursor doesn't go on depositing with its residues, and no one foreign solid stays favoured, with over one atom a nm² of its foreign elements on the face, through all the doses (in unlimited growth, the precursor's) of the last cycle, or of most of the last ones where they swing. One usually is after some dose, so a real film may be impure. Growth doesn't count as self-limited where a longer dose of the precursor, or of a co-reactant with Al or Zn, was found to raise the deposit steeply, to several layers. All four functionals put every checked deposition from a halide, a carbonyl or RuO4 too far uphill, by about half of its enthalpy's mean size, so a lack of growth, or etching, may be false even where they agree. This model missed our pass mark against published processes (70% of each outcome right, and temperatures within 50 K, better than guessing their median and 75% in order). So did an earlier version, whose cases guided its changes. It ran at its own doses, on flat faces, and is fitted to no case, but wasn't built blind to any. Growth counted, self-limited or not, at any temperature that the paper tried, unless one foreign solid stayed favoured. The figures are rev-vdW-DF2's. Its new cases are too few for a pass. Of 6 processes that grew the metal, it grew it in 3, but all of those are just old cases with one more dose. In 6 that grew an oxide or a nitride, it grew no metal, but nothing else either. For 7 precursors, its temperatures of decomposition were a mean 219 K from the published ones (42% of the absolute temperature; +162 K with its sign), or 120 K (23%; +40 K) if their carbon can become graphite, against 85 K for guessing their median. Many of the published ones are only upper bounds, and one is disputed. On the old cases, which are no test of the changes, it grew the metal in 19 of the 24 that did (RPBE in 4, and rev-vdW-DF2 in 2 if every adsorbate crowds every other), and wrongly in 3 of the 11 that didn't. It was off by 78 K (16%; +58 K) in 18 lowest reported temperatures of growth, against 47 K for guessing, and by 267 K (50%; +255 K) in 8 of decomposition, or 126 K (24%; +37 K) with graphite, against 86 K. Temperatures outside 50 to 650 °C count as those ends, and without graphite 9 of the 15 precursors didn't decompose below 650 °C. Most of the processes that grew the metal burn the ligands of Ru, Rh or Ir, and none confirms the model's growth from a chloride, or of a silicide or an aluminide. The model also missed our pass mark on published processes for Co, Cu, Ni, Pt, W and four nitrides, with no silicide or aluminide among them. They were listed beforehand, but the model was then changed after runs on closely related cycles, and a few weren't calculated. In rev-vdW-DF2 it grew the metal in 13 of 15 that did (7 if every adsorbate crowds every other, and 4 in RPBE), though two of those were only a Cu precursor's own decomposition. The count stayed at 13 until more of nitrogen's steps were added, which made it 14, but that came after these results had been seen, so the gain is no test. It grew the metal in just 2 of 12 more that had been set aside as poorer tests. It grew a conducting nitride in 2 of 10 that did, and only from 450 °C. Of 28 that gave an oxide, another nitride or nothing, it wrongly grew the conductor in 11 (4 with that crowding), and nothing in 14. With O₂ or O₃ as the only co-reactant, all 12 processes of Co, Cu, Ni and W really gave oxides, but it gave the metal in 7. It was off by a mean 122 K (23% of the absolute temperature; +89 K with its sign) in 11 lowest reported temperatures of growth, most of all on the nitrides, against 79 K for guessing their median. In 11 temperatures of decomposition, many only bounds and none on Cu or Ni, it was off by 264 K (51%; +264 K), or 135 K (26%; +84 K) with graphite, against 66 K. Those figures count as 650 °C the 2 that didn't grow below that, and the 7 that didn't decompose (1 with graphite)."], "members": [{"member": "Co(CH2CHCH2)(CO)3", "note": "Perhaps lower in rev-vdW-DF2, r²SCAN+rVV10, optB88-vdW and RPBE. With no Hubbard U, rev-vdW-DF2 forms CoO from its elements with a static energy of -1.58 eV, 32% less in size than r²SCAN+rVV10's -2.33, so it may miss an oxide. The precursor's carbon has no sink in the model's main runs, so any that stays shuts the face, and limits the growth by assumption. A lack of deposition by the precursor alone, or a window's upper end, is therefore no sign that it's stable. In the other limit, if its carbon can also become graphite with no barrier, which may be too easy, the precursor alone first goes on depositing at 100 °C in rev-vdW-DF2. Only bare C atoms and chains become graphite, so any other fragments can jam the face, and delay that by over 100 K. Near or below the simulated amounts of C*, DFT's layers rebuild the face or react, so their saturation is unsure, and a real face may go on reacting.", "rev-vdW-DF2": 323.0, "r²SCAN+rVV10": 323.0, "optB88-vdW": 323.0, "RPBE": 323.0}, {"member": "Co(CO)3(NO)", "note": "None up to 923 K in rev-vdW-DF2, r²SCAN+rVV10, optB88-vdW and RPBE. In optB88-vdW it may lie at a temperature above 673 K whose equations couldn't be integrated. With no Hubbard U, rev-vdW-DF2 forms CoO from its elements with a static energy of -1.58 eV, 32% less in size than r²SCAN+rVV10's -2.33, so it may miss an oxide. At 325 to 400 °C in RPBE the deposit rises in step with the precursor's dose, though the precursor alone deposits almost nothing. That run has only the shared steps, and may crowd the precursor's own O, N or Si differently, so either result may be false. The precursor's carbon has no sink in the model's main runs, so any that stays shuts the face, and limits the growth by assumption. A lack of deposition by the precursor alone, or a window's upper end, is therefore no sign that it's stable. In the other limit, if its carbon can also become graphite with no barrier, which may be too easy, the precursor alone first goes on depositing at 225 °C in rev-vdW-DF2. Only bare C atoms and chains become graphite, so any other fragments can jam the face, and delay that by over 100 K."}, {"member": "Co(EtCp)2", "note": "None up to 923 K in RPBE. Perhaps lower in rev-vdW-DF2, r²SCAN+rVV10 and optB88-vdW. The precursor's carbon has no sink in the model's main runs, so any that stays shuts the face, and limits the growth by assumption. A lack of deposition by the precursor alone, or a window's upper end, is therefore no sign that it's stable. In the other limit, if its carbon can also become graphite with no barrier, which may be too easy, the precursor alone first goes on depositing at 200 °C in rev-vdW-DF2. Only bare C atoms and chains become graphite, so any other fragments can jam the face, and delay that by over 100 K. Near or below the simulated amounts of C*, DFT's layers rebuild the face or react, so their saturation is unsure, and a real face may go on reacting.", "rev-vdW-DF2": 323.0, "r²SCAN+rVV10": 323.0, "optB88-vdW": 323.0}, {"member": "Co(Me-amd)2", "note": "None up to 923 K in RPBE. Perhaps lower in rev-vdW-DF2, r²SCAN+rVV10 and optB88-vdW. The precursor's carbon has no sink in the model's main runs, so any that stays shuts the face, and limits the growth by assumption. A lack of deposition by the precursor alone, or a window's upper end, is therefore no sign that it's stable. In the other limit, if its carbon can also become graphite with no barrier, which may be too easy, the precursor alone first goes on depositing at 250 °C in rev-vdW-DF2. Only bare C atoms and chains become graphite, so any other fragments can jam the face, and delay that by over 100 K. Each functional takes free Co(Me-amd)2 at its own lowest spin, with 1 unpaired electron in rev-vdW-DF2, but 3 in r²SCAN+rVV10. On the face they all began from rev-vdW-DF2's spin, so one that favours another may bind it too weakly, by up to several tenths of an eV. Near or below the simulated amounts of C*, DFT's layers rebuild the face or react, so their saturation is unsure, and a real face may go on reacting.", "rev-vdW-DF2": 323.0, "r²SCAN+rVV10": 323.0, "optB88-vdW": 323.0}, {"member": "Co(acac)2", "note": "None up to 923 K in RPBE. Perhaps lower in rev-vdW-DF2, r²SCAN+rVV10 and optB88-vdW. With no Hubbard U, rev-vdW-DF2 forms CoO from its elements with a static energy of -1.58 eV, 32% less in size than r²SCAN+rVV10's -2.33, so it may miss an oxide. The precursor's carbon has no sink in the model's main runs, so any that stays shuts the face, and limits the growth by assumption. A lack of deposition by the precursor alone, or a window's upper end, is therefore no sign that it's stable. In the other limit, if its carbon can also become graphite with no barrier, which may be too easy, the precursor alone first goes on depositing at 150 °C in rev-vdW-DF2. Only bare C atoms and chains become graphite, so any other fragments can jam the face, and delay that by over 100 K. Each functional takes free Co(acac)2 at its own lowest spin, with 1 unpaired electron in rev-vdW-DF2, but 3 in r²SCAN+rVV10. On the face they all began from rev-vdW-DF2's spin, so one that favours another may bind it too weakly, by up to several tenths of an eV. Near or below the simulated amounts of C*, DFT's layers rebuild the face or react, so their saturation is unsure, and a real face may go on reacting.", "rev-vdW-DF2": 323.0, "r²SCAN+rVV10": 323.0, "optB88-vdW": 323.0}, {"member": "Co(acac)3", "note": "None up to 923 K in RPBE. Perhaps lower in rev-vdW-DF2, r²SCAN+rVV10 and optB88-vdW. With no Hubbard U, rev-vdW-DF2 forms CoO from its elements with a static energy of -1.58 eV, 32% less in size than r²SCAN+rVV10's -2.33, so it may miss an oxide. As the precursor lands, a ligand already lets go of much of its hold on the metal, so its binding includes that, and its first barriers aren't those of the whole molecule. Whether a search finds such a form is partly chance, and can make similar precursors' binding differ by over 2 eV. The precursor's carbon has no sink in the model's main runs, so any that stays shuts the face, and limits the growth by assumption. A lack of deposition by the precursor alone, or a window's upper end, is therefore no sign that it's stable. In the other limit, if its carbon can also become graphite with no barrier, which may be too easy, the precursor alone first goes on depositing at 175 °C in rev-vdW-DF2. Only bare C atoms and chains become graphite, so any other fragments can jam the face, and delay that by over 100 K. Near or below the simulated amounts of C*, DFT's layers rebuild the face or react, so their saturation is unsure, and a real face may go on reacting.", "rev-vdW-DF2": 323.0, "r²SCAN+rVV10": 323.0, "optB88-vdW": 323.0}, {"member": "Co(iPr-amd)2", "note": "None up to 923 K in RPBE. Perhaps lower in rev-vdW-DF2, r²SCAN+rVV10 and optB88-vdW. As the precursor lands, a ligand already lets go of much of its hold on the metal, so its binding includes that, and its first barriers aren't those of the whole molecule. Whether a search finds such a form is partly chance, and can make similar precursors' binding differ by over 2 eV. The precursor's carbon has no sink in the model's main runs, so any that stays shuts the face, and limits the growth by assumption. A lack of deposition by the precursor alone, or a window's upper end, is therefore no sign that it's stable. In the other limit, if its carbon can also become graphite with no barrier, which may be too easy, the precursor alone first goes on depositing at 375 °C in rev-vdW-DF2. Only bare C atoms and chains become graphite, so any other fragments can jam the face, and delay that by over 100 K. Each functional takes free Co(iPr-amd)2 at its own lowest spin, with 1 unpaired electron in rev-vdW-DF2, but 3 in r²SCAN+rVV10 and 3 in RPBE. On the face they all began from rev-vdW-DF2's spin, so one that favours another may bind it too weakly, by up to several tenths of an eV. Near or below the simulated amounts of C*, DFT's layers rebuild the face or react, so their saturation is unsure, and a real face may go on reacting.", "rev-vdW-DF2": 323.0, "r²SCAN+rVV10": 323.0, "optB88-vdW": 323.0}, {"member": "Co(tmeda)Cl2", "note": "None up to 923 K in RPBE. The precursor's carbon has no sink in the model's main runs, so any that stays shuts the face, and limits the growth by assumption. A lack of deposition by the precursor alone, or a window's upper end, is therefore no sign that it's stable. In the other limit, if its carbon can also become graphite with no barrier, which may be too easy, the precursor alone still stops up to 650 °C in rev-vdW-DF2. Other residues, or fragments that don't reach bare C, can still shut the face, so that is no sign of stability either.", "r²SCAN+rVV10": 498.0}, {"member": "Co2(CO)8", "note": "None up to 923 K in rev-vdW-DF2, r²SCAN+rVV10, optB88-vdW and RPBE. With no Hubbard U, rev-vdW-DF2 forms CoO from its elements with a static energy of -1.58 eV, 32% less in size than r²SCAN+rVV10's -2.33, so it may miss an oxide. The precursor's carbon has no sink in the model's main runs, so any that stays shuts the face, and limits the growth by assumption. A lack of deposition by the precursor alone, or a window's upper end, is therefore no sign that it's stable. In the other limit, if its carbon can also become graphite with no barrier, which may be too easy, the precursor alone first goes on depositing at 50 °C in rev-vdW-DF2. Only bare C atoms and chains become graphite, so any other fragments can jam the face, and delay that by over 100 K."}, {"member": "CoCp(CO)2", "note": "Perhaps lower in rev-vdW-DF2, r²SCAN+rVV10 and optB88-vdW. With no Hubbard U, rev-vdW-DF2 forms CoO from its elements with a static energy of -1.58 eV, 32% less in size than r²SCAN+rVV10's -2.33, so it may miss an oxide. The precursor's carbon has no sink in the model's main runs, so any that stays shuts the face, and limits the growth by assumption. A lack of deposition by the precursor alone, or a window's upper end, is therefore no sign that it's stable. In the other limit, if its carbon can also become graphite with no barrier, which may be too easy, the precursor alone first goes on depositing at 225 °C in rev-vdW-DF2. Only bare C atoms and chains become graphite, so any other fragments can jam the face, and delay that by over 100 K.", "rev-vdW-DF2": 323.0, "r²SCAN+rVV10": 323.0, "optB88-vdW": 323.0, "RPBE": 423.0}, {"member": "CoCp2", "note": "None up to 923 K in RPBE. Perhaps lower in rev-vdW-DF2, r²SCAN+rVV10 and optB88-vdW. The precursor's carbon has no sink in the model's main runs, so any that stays shuts the face, and limits the growth by assumption. A lack of deposition by the precursor alone, or a window's upper end, is therefore no sign that it's stable. In the other limit, if its carbon can also become graphite with no barrier, which may be too easy, the precursor alone first goes on depositing at 200 °C in rev-vdW-DF2. Only bare C atoms and chains become graphite, so any other fragments can jam the face, and delay that by over 100 K.", "rev-vdW-DF2": 323.0, "r²SCAN+rVV10": 323.0, "optB88-vdW": 323.0}]}, {"quantity": "the lowest temperature at which the precursor by itself goes on depositing if its carbon can also become graphite with no barrier, in K", "methods_and_checks": ["Our own mean-field simulations of thermal ALD on one face of the film, every 25 °C from 50 to 650 °C, with rate constants from plane-wave DFT: rev-vdW-DF2's structures and vibrations, and each functional's single points. Doses are 10 Pa of the precursor for 2 s and 100 Pa of each co-reactant for 10 s. optB88-vdW is close kin to rev-vdW-DF2, and RPBE has no dispersion, which can give a molecule a false barrier to landing. The model has only the film's own surface and buries free carbon only where a quantity says so, so it can miss the decomposition that ends a real window. It assumes that by-products never return, so that an uphill cycle can run, that a dose of Si or B limits itself, and that just one layer of a compound film can react in a cycle, and mixes freely. It also assumes that H and a co-reactant's own species don't crowd the precursor's, though in DFT's layers they do. Many windows rest on that, so a note gives rev-vdW-DF2's value with shared crowding where it differs. Each cycle has its own list of steps, whose choice can change a carbon-bearing precursor's growth hundreds of times, and decide whether there is any. A full layer can jam, since a step's products need their whole size in it, which can give a false lack of growth. Growth can be very sensitive to those sizes: making one residue 7% smaller cut one cycle's a hundredfold, and giving fragments that differ only in H their own sizes, in place of one, moved some onsets by over 200 K, in several functionals alike. Growth counts as the film's where it's near its composition, the precursor doesn't go on depositing with its residues, and no one foreign solid stays favoured, with over one atom a nm² of its foreign elements on the face, through all the doses (in unlimited growth, the precursor's) of the last cycle, or of most of the last ones where they swing. One usually is after some dose, so a real film may be impure. Growth doesn't count as self-limited where a longer dose of the precursor, or of a co-reactant with Al or Zn, was found to raise the deposit steeply, to several layers. All four functionals put every checked deposition from a halide, a carbonyl or RuO4 too far uphill, by about half of its enthalpy's mean size, so a lack of growth, or etching, may be false even where they agree. This model missed our pass mark against published processes (70% of each outcome right, and temperatures within 50 K, better than guessing their median and 75% in order). So did an earlier version, whose cases guided its changes. It ran at its own doses, on flat faces, and is fitted to no case, but wasn't built blind to any. Growth counted, self-limited or not, at any temperature that the paper tried, unless one foreign solid stayed favoured. The figures are rev-vdW-DF2's. Its new cases are too few for a pass. Of 6 processes that grew the metal, it grew it in 3, but all of those are just old cases with one more dose. In 6 that grew an oxide or a nitride, it grew no metal, but nothing else either. For 7 precursors, its temperatures of decomposition were a mean 219 K from the published ones (42% of the absolute temperature; +162 K with its sign), or 120 K (23%; +40 K) if their carbon can become graphite, against 85 K for guessing their median. Many of the published ones are only upper bounds, and one is disputed. On the old cases, which are no test of the changes, it grew the metal in 19 of the 24 that did (RPBE in 4, and rev-vdW-DF2 in 2 if every adsorbate crowds every other), and wrongly in 3 of the 11 that didn't. It was off by 78 K (16%; +58 K) in 18 lowest reported temperatures of growth, against 47 K for guessing, and by 267 K (50%; +255 K) in 8 of decomposition, or 126 K (24%; +37 K) with graphite, against 86 K. Temperatures outside 50 to 650 °C count as those ends, and without graphite 9 of the 15 precursors didn't decompose below 650 °C. Most of the processes that grew the metal burn the ligands of Ru, Rh or Ir, and none confirms the model's growth from a chloride, or of a silicide or an aluminide. The model also missed our pass mark on published processes for Co, Cu, Ni, Pt, W and four nitrides, with no silicide or aluminide among them. They were listed beforehand, but the model was then changed after runs on closely related cycles, and a few weren't calculated. In rev-vdW-DF2 it grew the metal in 13 of 15 that did (7 if every adsorbate crowds every other, and 4 in RPBE), though two of those were only a Cu precursor's own decomposition. The count stayed at 13 until more of nitrogen's steps were added, which made it 14, but that came after these results had been seen, so the gain is no test. It grew the metal in just 2 of 12 more that had been set aside as poorer tests. It grew a conducting nitride in 2 of 10 that did, and only from 450 °C. Of 28 that gave an oxide, another nitride or nothing, it wrongly grew the conductor in 11 (4 with that crowding), and nothing in 14. With O₂ or O₃ as the only co-reactant, all 12 processes of Co, Cu, Ni and W really gave oxides, but it gave the metal in 7. It was off by a mean 122 K (23% of the absolute temperature; +89 K with its sign) in 11 lowest reported temperatures of growth, most of all on the nitrides, against 79 K for guessing their median. In 11 temperatures of decomposition, many only bounds and none on Cu or Ni, it was off by 264 K (51%; +264 K), or 135 K (26%; +84 K) with graphite, against 66 K. Those figures count as 650 °C the 2 that didn't grow below that, and the 7 that didn't decompose (1 with graphite)."], "members": [{"member": "Co(CH2CHCH2)(CO)3", "note": "With shared crowding, 423 K. With no Hubbard U, rev-vdW-DF2 forms CoO from its elements with a static energy of -1.58 eV, 32% less in size than r²SCAN+rVV10's -2.33, so it may miss an oxide. The precursor's carbon has no sink in the model's main runs, so any that stays shuts the face, and limits the growth by assumption. A lack of deposition by the precursor alone, or a window's upper end, is therefore no sign that it's stable. In the other limit, if its carbon can also become graphite with no barrier, which may be too easy, the precursor alone first goes on depositing at 100 °C in rev-vdW-DF2. Only bare C atoms and chains become graphite, so any other fragments can jam the face, and delay that by over 100 K. Near or below the simulated amounts of C*, DFT's layers rebuild the face or react, so their saturation is unsure, and a real face may go on reacting.", "rev-vdW-DF2": 373.0, "r²SCAN+rVV10": 423.0, "optB88-vdW": 398.0, "RPBE": 423.0}, {"member": "Co(CO)3(NO)", "note": "No temperature can be given in RPBE. With no Hubbard U, rev-vdW-DF2 forms CoO from its elements with a static energy of -1.58 eV, 32% less in size than r²SCAN+rVV10's -2.33, so it may miss an oxide. At 325 to 400 °C in RPBE the deposit rises in step with the precursor's dose, though the precursor alone deposits almost nothing. That run has only the shared steps, and may crowd the precursor's own O, N or Si differently, so either result may be false. The precursor's carbon has no sink in the model's main runs, so any that stays shuts the face, and limits the growth by assumption. A lack of deposition by the precursor alone, or a window's upper end, is therefore no sign that it's stable. In the other limit, if its carbon can also become graphite with no barrier, which may be too easy, the precursor alone first goes on depositing at 225 °C in rev-vdW-DF2. Only bare C atoms and chains become graphite, so any other fragments can jam the face, and delay that by over 100 K.", "rev-vdW-DF2": 498.0, "r²SCAN+rVV10": 448.0, "optB88-vdW": 498.0}, {"member": "Co(EtCp)2", "note": "No temperature can be given in RPBE. With shared crowding, 498 K. The precursor's carbon has no sink in the model's main runs, so any that stays shuts the face, and limits the growth by assumption. A lack of deposition by the precursor alone, or a window's upper end, is therefore no sign that it's stable. In the other limit, if its carbon can also become graphite with no barrier, which may be too easy, the precursor alone first goes on depositing at 200 °C in rev-vdW-DF2. Only bare C atoms and chains become graphite, so any other fragments can jam the face, and delay that by over 100 K. Near or below the simulated amounts of C*, DFT's layers rebuild the face or react, so their saturation is unsure, and a real face may go on reacting."}, {"member": "Co(Me-amd)2", "note": "No temperature can be given in RPBE. The precursor's carbon has no sink in the model's main runs, so any that stays shuts the face, and limits the growth by assumption. A lack of deposition by the precursor alone, or a window's upper end, is therefore no sign that it's stable. In the other limit, if its carbon can also become graphite with no barrier, which may be too easy, the precursor alone first goes on depositing at 250 °C in rev-vdW-DF2. Only bare C atoms and chains become graphite, so any other fragments can jam the face, and delay that by over 100 K. Each functional takes free Co(Me-amd)2 at its own lowest spin, with 1 unpaired electron in rev-vdW-DF2, but 3 in r²SCAN+rVV10. On the face they all began from rev-vdW-DF2's spin, so one that favours another may bind it too weakly, by up to several tenths of an eV. Near or below the simulated amounts of C*, DFT's layers rebuild the face or react, so their saturation is unsure, and a real face may go on reacting.", "rev-vdW-DF2": 523.0, "r²SCAN+rVV10": 573.0, "optB88-vdW": 548.0}, {"member": "Co(acac)2", "note": "No temperature can be given in RPBE. With no Hubbard U, rev-vdW-DF2 forms CoO from its elements with a static energy of -1.58 eV, 32% less in size than r²SCAN+rVV10's -2.33, so it may miss an oxide. The precursor's carbon has no sink in the model's main runs, so any that stays shuts the face, and limits the growth by assumption. A lack of deposition by the precursor alone, or a window's upper end, is therefore no sign that it's stable. In the other limit, if its carbon can also become graphite with no barrier, which may be too easy, the precursor alone first goes on depositing at 150 °C in rev-vdW-DF2. Only bare C atoms and chains become graphite, so any other fragments can jam the face, and delay that by over 100 K. Each functional takes free Co(acac)2 at its own lowest spin, with 1 unpaired electron in rev-vdW-DF2, but 3 in r²SCAN+rVV10. On the face they all began from rev-vdW-DF2's spin, so one that favours another may bind it too weakly, by up to several tenths of an eV. Near or below the simulated amounts of C*, DFT's layers rebuild the face or react, so their saturation is unsure, and a real face may go on reacting.", "rev-vdW-DF2": 423.0, "optB88-vdW": 423.0}, {"member": "Co(acac)3", "note": "No temperature can be given in RPBE. With no Hubbard U, rev-vdW-DF2 forms CoO from its elements with a static energy of -1.58 eV, 32% less in size than r²SCAN+rVV10's -2.33, so it may miss an oxide. As the precursor lands, a ligand already lets go of much of its hold on the metal, so its binding includes that, and its first barriers aren't those of the whole molecule. Whether a search finds such a form is partly chance, and can make similar precursors' binding differ by over 2 eV. The precursor's carbon has no sink in the model's main runs, so any that stays shuts the face, and limits the growth by assumption. A lack of deposition by the precursor alone, or a window's upper end, is therefore no sign that it's stable. In the other limit, if its carbon can also become graphite with no barrier, which may be too easy, the precursor alone first goes on depositing at 175 °C in rev-vdW-DF2. Only bare C atoms and chains become graphite, so any other fragments can jam the face, and delay that by over 100 K. Near or below the simulated amounts of C*, DFT's layers rebuild the face or react, so their saturation is unsure, and a real face may go on reacting.", "rev-vdW-DF2": 448.0, "optB88-vdW": 423.0}, {"member": "Co(iPr-amd)2", "note": "No temperature can be given in RPBE. As the precursor lands, a ligand already lets go of much of its hold on the metal, so its binding includes that, and its first barriers aren't those of the whole molecule. Whether a search finds such a form is partly chance, and can make similar precursors' binding differ by over 2 eV. The precursor's carbon has no sink in the model's main runs, so any that stays shuts the face, and limits the growth by assumption. A lack of deposition by the precursor alone, or a window's upper end, is therefore no sign that it's stable. In the other limit, if its carbon can also become graphite with no barrier, which may be too easy, the precursor alone first goes on depositing at 375 °C in rev-vdW-DF2. Only bare C atoms and chains become graphite, so any other fragments can jam the face, and delay that by over 100 K. Each functional takes free Co(iPr-amd)2 at its own lowest spin, with 1 unpaired electron in rev-vdW-DF2, but 3 in r²SCAN+rVV10 and 3 in RPBE. On the face they all began from rev-vdW-DF2's spin, so one that favours another may bind it too weakly, by up to several tenths of an eV. Near or below the simulated amounts of C*, DFT's layers rebuild the face or react, so their saturation is unsure, and a real face may go on reacting.", "rev-vdW-DF2": 648.0, "optB88-vdW": 648.0}, {"member": "Co(tmeda)Cl2", "note": "No temperature can be given in rev-vdW-DF2, r²SCAN+rVV10, optB88-vdW and RPBE. The precursor's carbon has no sink in the model's main runs, so any that stays shuts the face, and limits the growth by assumption. A lack of deposition by the precursor alone, or a window's upper end, is therefore no sign that it's stable. In the other limit, if its carbon can also become graphite with no barrier, which may be too easy, the precursor alone still stops up to 650 °C in rev-vdW-DF2. Other residues, or fragments that don't reach bare C, can still shut the face, so that is no sign of stability either."}, {"member": "Co2(CO)8", "note": "Perhaps lower in rev-vdW-DF2, r²SCAN+rVV10, optB88-vdW and RPBE. With no Hubbard U, rev-vdW-DF2 forms CoO from its elements with a static energy of -1.58 eV, 32% less in size than r²SCAN+rVV10's -2.33, so it may miss an oxide. The precursor's carbon has no sink in the model's main runs, so any that stays shuts the face, and limits the growth by assumption. A lack of deposition by the precursor alone, or a window's upper end, is therefore no sign that it's stable. In the other limit, if its carbon can also become graphite with no barrier, which may be too easy, the precursor alone first goes on depositing at 50 °C in rev-vdW-DF2. Only bare C atoms and chains become graphite, so any other fragments can jam the face, and delay that by over 100 K.", "rev-vdW-DF2": 323.0, "r²SCAN+rVV10": 323.0, "optB88-vdW": 323.0, "RPBE": 323.0}, {"member": "CoCp(CO)2", "note": "With shared crowding, 523 K. With no Hubbard U, rev-vdW-DF2 forms CoO from its elements with a static energy of -1.58 eV, 32% less in size than r²SCAN+rVV10's -2.33, so it may miss an oxide. The precursor's carbon has no sink in the model's main runs, so any that stays shuts the face, and limits the growth by assumption. A lack of deposition by the precursor alone, or a window's upper end, is therefore no sign that it's stable. In the other limit, if its carbon can also become graphite with no barrier, which may be too easy, the precursor alone first goes on depositing at 225 °C in rev-vdW-DF2. Only bare C atoms and chains become graphite, so any other fragments can jam the face, and delay that by over 100 K.", "rev-vdW-DF2": 498.0, "r²SCAN+rVV10": 548.0, "optB88-vdW": 548.0, "RPBE": 548.0}, {"member": "CoCp2", "note": "No temperature can be given in RPBE. With shared crowding, 498 K. The precursor's carbon has no sink in the model's main runs, so any that stays shuts the face, and limits the growth by assumption. A lack of deposition by the precursor alone, or a window's upper end, is therefore no sign that it's stable. In the other limit, if its carbon can also become graphite with no barrier, which may be too easy, the precursor alone first goes on depositing at 200 °C in rev-vdW-DF2. Only bare C atoms and chains become graphite, so any other fragments can jam the face, and delay that by over 100 K.", "r²SCAN+rVV10": 523.0, "optB88-vdW": 523.0}]}, {"quantity": "the width of the film's window of self-limited growth up to 400 °C, in K (25 for each temperature in it)", "methods_and_checks": ["Our own mean-field simulations of thermal ALD on one face of the film, every 25 °C from 50 to 650 °C, with rate constants from plane-wave DFT: rev-vdW-DF2's structures and vibrations, and each functional's single points. Doses are 10 Pa of the precursor for 2 s and 100 Pa of each co-reactant for 10 s. optB88-vdW is close kin to rev-vdW-DF2, and RPBE has no dispersion, which can give a molecule a false barrier to landing. The model has only the film's own surface and buries free carbon only where a quantity says so, so it can miss the decomposition that ends a real window. It assumes that by-products never return, so that an uphill cycle can run, that a dose of Si or B limits itself, and that just one layer of a compound film can react in a cycle, and mixes freely. It also assumes that H and a co-reactant's own species don't crowd the precursor's, though in DFT's layers they do. Many windows rest on that, so a note gives rev-vdW-DF2's value with shared crowding where it differs. Each cycle has its own list of steps, whose choice can change a carbon-bearing precursor's growth hundreds of times, and decide whether there is any. A full layer can jam, since a step's products need their whole size in it, which can give a false lack of growth. Growth can be very sensitive to those sizes: making one residue 7% smaller cut one cycle's a hundredfold, and giving fragments that differ only in H their own sizes, in place of one, moved some onsets by over 200 K, in several functionals alike. Growth counts as the film's where it's near its composition, the precursor doesn't go on depositing with its residues, and no one foreign solid stays favoured, with over one atom a nm² of its foreign elements on the face, through all the doses (in unlimited growth, the precursor's) of the last cycle, or of most of the last ones where they swing. One usually is after some dose, so a real film may be impure. Growth doesn't count as self-limited where a longer dose of the precursor, or of a co-reactant with Al or Zn, was found to raise the deposit steeply, to several layers. All four functionals put every checked deposition from a halide, a carbonyl or RuO4 too far uphill, by about half of its enthalpy's mean size, so a lack of growth, or etching, may be false even where they agree. This model missed our pass mark against published processes (70% of each outcome right, and temperatures within 50 K, better than guessing their median and 75% in order). So did an earlier version, whose cases guided its changes. It ran at its own doses, on flat faces, and is fitted to no case, but wasn't built blind to any. Growth counted, self-limited or not, at any temperature that the paper tried, unless one foreign solid stayed favoured. The figures are rev-vdW-DF2's. Its new cases are too few for a pass. Of 6 processes that grew the metal, it grew it in 3, but all of those are just old cases with one more dose. In 6 that grew an oxide or a nitride, it grew no metal, but nothing else either. For 7 precursors, its temperatures of decomposition were a mean 219 K from the published ones (42% of the absolute temperature; +162 K with its sign), or 120 K (23%; +40 K) if their carbon can become graphite, against 85 K for guessing their median. Many of the published ones are only upper bounds, and one is disputed. On the old cases, which are no test of the changes, it grew the metal in 19 of the 24 that did (RPBE in 4, and rev-vdW-DF2 in 2 if every adsorbate crowds every other), and wrongly in 3 of the 11 that didn't. It was off by 78 K (16%; +58 K) in 18 lowest reported temperatures of growth, against 47 K for guessing, and by 267 K (50%; +255 K) in 8 of decomposition, or 126 K (24%; +37 K) with graphite, against 86 K. Temperatures outside 50 to 650 °C count as those ends, and without graphite 9 of the 15 precursors didn't decompose below 650 °C. Most of the processes that grew the metal burn the ligands of Ru, Rh or Ir, and none confirms the model's growth from a chloride, or of a silicide or an aluminide. The model also missed our pass mark on published processes for Co, Cu, Ni, Pt, W and four nitrides, with no silicide or aluminide among them. They were listed beforehand, but the model was then changed after runs on closely related cycles, and a few weren't calculated. In rev-vdW-DF2 it grew the metal in 13 of 15 that did (7 if every adsorbate crowds every other, and 4 in RPBE), though two of those were only a Cu precursor's own decomposition. The count stayed at 13 until more of nitrogen's steps were added, which made it 14, but that came after these results had been seen, so the gain is no test. It grew the metal in just 2 of 12 more that had been set aside as poorer tests. It grew a conducting nitride in 2 of 10 that did, and only from 450 °C. Of 28 that gave an oxide, another nitride or nothing, it wrongly grew the conductor in 11 (4 with that crowding), and nothing in 14. With O₂ or O₃ as the only co-reactant, all 12 processes of Co, Cu, Ni and W really gave oxides, but it gave the metal in 7. It was off by a mean 122 K (23% of the absolute temperature; +89 K with its sign) in 11 lowest reported temperatures of growth, most of all on the nitrides, against 79 K for guessing their median. In 11 temperatures of decomposition, many only bounds and none on Cu or Ni, it was off by 264 K (51%; +264 K), or 135 K (26%; +84 K) with graphite, against 66 K. Those figures count as 650 °C the 2 that didn't grow below that, and the 7 that didn't decompose (1 with graphite)."], "members": [{"member": "Co(CH2CHCH2)(CO)3", "note": "With shared crowding, 150 K. The precursor's own deposition leaves 50 K of rev-vdW-DF2's window if its carbon can also become graphite with no barrier. At 250 °C rev-vdW-DF2 favours solid C after Co(CH2CHCH2)(CO)3, by 1.08 eV an atom; and Co3O4 after O3, by 0.87 eV an atom. The model keeps such atoms on top, for another dose to remove, so a real film may be less pure, or that solid. With no Hubbard U, rev-vdW-DF2 forms CoO from its elements with a static energy of -1.58 eV, 32% less in size than r²SCAN+rVV10's -2.33, so it may miss an oxide. The precursor's carbon has no sink in the model's main runs, so any that stays shuts the face, and limits the growth by assumption. A lack of deposition by the precursor alone, or a window's upper end, is therefore no sign that it's stable. In the other limit, if its carbon can also become graphite with no barrier, which may be too easy, the precursor alone first goes on depositing at 100 °C in rev-vdW-DF2. Only bare C atoms and chains become graphite, so any other fragments can jam the face, and delay that by over 100 K. CoO leaves as fast as its vapour pressure in the model allows at 650 °C in RPBE. That rate is an upper bound, and the pressure can be several powers of ten off, so any etching, onset or end of growth there is unsure. Near or below the simulated amounts of C*, DFT's layers rebuild the face or react, so their saturation is unsure, and a real face may go on reacting.", "rev-vdW-DF2": 350.0, "r²SCAN+rVV10": 150.0, "optB88-vdW": 325.0, "RPBE": 300.0}, {"member": "Co(CO)3(NO)", "note": "With shared crowding, 0 K. At 225 °C rev-vdW-DF2 favours solid CoN (which is unstable to its elements at 300 °C, and so stands for an impure film) after Co(CO)3(NO), by 0.22 eV an atom; and Co3O4 after O3, by 0.88 eV an atom. The model keeps such atoms on top, for another dose to remove, so a real film may be less pure, or that solid. With no Hubbard U, rev-vdW-DF2 forms CoO from its elements with a static energy of -1.58 eV, 32% less in size than r²SCAN+rVV10's -2.33, so it may miss an oxide. At 325 to 400 °C in RPBE the deposit rises in step with the precursor's dose, though the precursor alone deposits almost nothing. That run has only the shared steps, and may crowd the precursor's own O, N or Si differently, so either result may be false. The precursor's carbon has no sink in the model's main runs, so any that stays shuts the face, and limits the growth by assumption. A lack of deposition by the precursor alone, or a window's upper end, is therefore no sign that it's stable. In the other limit, if its carbon can also become graphite with no barrier, which may be too easy, the precursor alone first goes on depositing at 225 °C in rev-vdW-DF2. Only bare C atoms and chains become graphite, so any other fragments can jam the face, and delay that by over 100 K. CoO leaves as fast as its vapour pressure in the model allows at 650 °C in RPBE. That rate is an upper bound, and the pressure can be several powers of ten off, so any etching, onset or end of growth there is unsure.", "rev-vdW-DF2": 75.0, "r²SCAN+rVV10": 125.0, "optB88-vdW": 50.0, "RPBE": 150.0}, {"member": "Co(EtCp)2", "note": "With shared crowding, 125 K. The precursor's own deposition leaves 50 K of rev-vdW-DF2's window if its carbon can also become graphite with no barrier. At 275 °C rev-vdW-DF2 favours solid C after Co(EtCp)2, by 0.79 eV an atom; and Co3O4 after O3, by 0.85 eV an atom. The model keeps such atoms on top, for another dose to remove, so a real film may be less pure, or that solid. With no Hubbard U, rev-vdW-DF2 forms CoO from its elements with a static energy of -1.58 eV, 32% less in size than r²SCAN+rVV10's -2.33, so it may miss an oxide. The precursor's carbon has no sink in the model's main runs, so any that stays shuts the face, and limits the growth by assumption. A lack of deposition by the precursor alone, or a window's upper end, is therefore no sign that it's stable. In the other limit, if its carbon can also become graphite with no barrier, which may be too easy, the precursor alone first goes on depositing at 200 °C in rev-vdW-DF2. Only bare C atoms and chains become graphite, so any other fragments can jam the face, and delay that by over 100 K. CoO leaves as fast as its vapour pressure in the model allows at 650 °C in RPBE. That rate is an upper bound, and the pressure can be several powers of ten off, so any etching, onset or end of growth there is unsure. Near or below the simulated amounts of C*, DFT's layers rebuild the face or react, so their saturation is unsure, and a real face may go on reacting.", "rev-vdW-DF2": 275.0, "r²SCAN+rVV10": 250.0, "optB88-vdW": 250.0, "RPBE": 0.0}, {"member": "Co(Me-amd)2", "note": "With shared crowding, 125 K. The precursor's own deposition leaves 0 K of rev-vdW-DF2's window if its carbon can also become graphite with no barrier. At 325 °C rev-vdW-DF2 favours solid C after Co(Me-amd)2, by 0.78 eV an atom; and Co3O4 after O3, by 0.82 eV an atom. The model keeps such atoms on top, for another dose to remove, so a real film may be less pure, or that solid. With no Hubbard U, rev-vdW-DF2 forms CoO from its elements with a static energy of -1.58 eV, 32% less in size than r²SCAN+rVV10's -2.33, so it may miss an oxide. The precursor's carbon has no sink in the model's main runs, so any that stays shuts the face, and limits the growth by assumption. A lack of deposition by the precursor alone, or a window's upper end, is therefore no sign that it's stable. In the other limit, if its carbon can also become graphite with no barrier, which may be too easy, the precursor alone first goes on depositing at 250 °C in rev-vdW-DF2. Only bare C atoms and chains become graphite, so any other fragments can jam the face, and delay that by over 100 K. CoO leaves as fast as its vapour pressure in the model allows at 650 °C in RPBE. That rate is an upper bound, and the pressure can be several powers of ten off, so any etching, onset or end of growth there is unsure. Each functional takes free Co(Me-amd)2 at its own lowest spin, with 1 unpaired electron in rev-vdW-DF2, but 3 in r²SCAN+rVV10. On the face they all began from rev-vdW-DF2's spin, so one that favours another may bind it too weakly, by up to several tenths of an eV. Near or below the simulated amounts of C*, DFT's layers rebuild the face or react, so their saturation is unsure, and a real face may go on reacting.", "rev-vdW-DF2": 175.0, "r²SCAN+rVV10": 200.0, "optB88-vdW": 225.0, "RPBE": 0.0}, {"member": "Co(acac)2", "note": "With shared crowding, 150 K. The precursor's own deposition leaves 50 K of rev-vdW-DF2's window if its carbon can also become graphite with no barrier. At 275 °C rev-vdW-DF2 favours solid C after Co(acac)2, by 1.00 eV an atom; and Co3O4 after O3, by 0.85 eV an atom. The model keeps such atoms on top, for another dose to remove, so a real film may be less pure, or that solid. With no Hubbard U, rev-vdW-DF2 forms CoO from its elements with a static energy of -1.58 eV, 32% less in size than r²SCAN+rVV10's -2.33, so it may miss an oxide. The precursor's carbon has no sink in the model's main runs, so any that stays shuts the face, and limits the growth by assumption. A lack of deposition by the precursor alone, or a window's upper end, is therefore no sign that it's stable. In the other limit, if its carbon can also become graphite with no barrier, which may be too easy, the precursor alone first goes on depositing at 150 °C in rev-vdW-DF2. Only bare C atoms and chains become graphite, so any other fragments can jam the face, and delay that by over 100 K. CoO leaves as fast as its vapour pressure in the model allows at 650 °C in RPBE. That rate is an upper bound, and the pressure can be several powers of ten off, so any etching, onset or end of growth there is unsure. Each functional takes free Co(acac)2 at its own lowest spin, with 1 unpaired electron in rev-vdW-DF2, but 3 in r²SCAN+rVV10. On the face they all began from rev-vdW-DF2's spin, so one that favours another may bind it too weakly, by up to several tenths of an eV. Near or below the simulated amounts of C*, DFT's layers rebuild the face or react, so their saturation is unsure, and a real face may go on reacting.", "rev-vdW-DF2": 300.0, "r²SCAN+rVV10": 275.0, "optB88-vdW": 275.0, "RPBE": 0.0}, {"member": "Co(acac)3", "note": "With shared crowding, 150 K. The precursor's own deposition leaves 50 K of rev-vdW-DF2's window if its carbon can also become graphite with no barrier. At 275 °C rev-vdW-DF2 favours solid C after Co(acac)3, by 0.77 eV an atom; and Co3O4 after O3, by 0.85 eV an atom. The model keeps such atoms on top, for another dose to remove, so a real film may be less pure, or that solid. With no Hubbard U, rev-vdW-DF2 forms CoO from its elements with a static energy of -1.58 eV, 32% less in size than r²SCAN+rVV10's -2.33, so it may miss an oxide. As the precursor lands, a ligand already lets go of much of its hold on the metal, so its binding includes that, and its first barriers aren't those of the whole molecule. Whether a search finds such a form is partly chance, and can make similar precursors' binding differ by over 2 eV. The precursor's carbon has no sink in the model's main runs, so any that stays shuts the face, and limits the growth by assumption. A lack of deposition by the precursor alone, or a window's upper end, is therefore no sign that it's stable. In the other limit, if its carbon can also become graphite with no barrier, which may be too easy, the precursor alone first goes on depositing at 175 °C in rev-vdW-DF2. Only bare C atoms and chains become graphite, so any other fragments can jam the face, and delay that by over 100 K. CoO leaves as fast as its vapour pressure in the model allows at 650 °C in RPBE. That rate is an upper bound, and the pressure can be several powers of ten off, so any etching, onset or end of growth there is unsure. Near or below the simulated amounts of C*, DFT's layers rebuild the face or react, so their saturation is unsure, and a real face may go on reacting.", "rev-vdW-DF2": 300.0, "r²SCAN+rVV10": 275.0, "optB88-vdW": 275.0, "RPBE": 0.0}, {"member": "Co(iPr-amd)2", "note": "With shared crowding, 150 K. The precursor's own deposition leaves 50 K of rev-vdW-DF2's window if its carbon can also become graphite with no barrier. At 375 °C rev-vdW-DF2 favours solid C after Co(iPr-amd)2, by 0.70 eV an atom; and Co3O4 after O3, by 0.79 eV an atom. The model keeps such atoms on top, for another dose to remove, so a real film may be less pure, or that solid. With no Hubbard U, rev-vdW-DF2 forms CoO from its elements with a static energy of -1.58 eV, 32% less in size than r²SCAN+rVV10's -2.33, so it may miss an oxide. As the precursor lands, a ligand already lets go of much of its hold on the metal, so its binding includes that, and its first barriers aren't those of the whole molecule. Whether a search finds such a form is partly chance, and can make similar precursors' binding differ by over 2 eV. The precursor's carbon has no sink in the model's main runs, so any that stays shuts the face, and limits the growth by assumption. A lack of deposition by the precursor alone, or a window's upper end, is therefore no sign that it's stable. In the other limit, if its carbon can also become graphite with no barrier, which may be too easy, the precursor alone first goes on depositing at 375 °C in rev-vdW-DF2. Only bare C atoms and chains become graphite, so any other fragments can jam the face, and delay that by over 100 K. CoO leaves as fast as its vapour pressure in the model allows at 650 °C in RPBE. That rate is an upper bound, and the pressure can be several powers of ten off, so any etching, onset or end of growth there is unsure. Each functional takes free Co(iPr-amd)2 at its own lowest spin, with 1 unpaired electron in rev-vdW-DF2, but 3 in r²SCAN+rVV10 and 3 in RPBE. On the face they all began from rev-vdW-DF2's spin, so one that favours another may bind it too weakly, by up to several tenths of an eV. Near or below the simulated amounts of C*, DFT's layers rebuild the face or react, so their saturation is unsure, and a real face may go on reacting.", "rev-vdW-DF2": 100.0, "r²SCAN+rVV10": 225.0, "optB88-vdW": 125.0, "RPBE": 0.0}, {"member": "Co(tmeda)Cl2", "note": "With shared crowding, 150 K. At 325 °C rev-vdW-DF2 favours solid Co3O4 after O3, by 0.82 eV an atom. The model keeps such atoms on top, for another dose to remove, so a real film may be less pure, or that solid. With no Hubbard U, rev-vdW-DF2 forms CoO from its elements with a static energy of -1.58 eV, 32% less in size than r²SCAN+rVV10's -2.33, so it may miss an oxide. The precursor's carbon has no sink in the model's main runs, so any that stays shuts the face, and limits the growth by assumption. A lack of deposition by the precursor alone, or a window's upper end, is therefore no sign that it's stable. In the other limit, if its carbon can also become graphite with no barrier, which may be too easy, the precursor alone still stops up to 650 °C in rev-vdW-DF2. Other residues, or fragments that don't reach bare C, can still shut the face, so that is no sign of stability either. CoO leaves as fast as its vapour pressure in the model allows at 650 °C in RPBE. That rate is an upper bound, and the pressure can be several powers of ten off, so any etching, onset or end of growth there is unsure.", "rev-vdW-DF2": 200.0, "r²SCAN+rVV10": 175.0, "optB88-vdW": 200.0, "RPBE": 150.0}, {"member": "Co2(CO)8", "note": "With shared crowding, 0 K. At 50 °C rev-vdW-DF2 favours solid Co3O4 after O3, by 0.99 eV an atom; and Co3O4 after H2, by 0.75 eV an atom. The model keeps such atoms on top, for another dose to remove, so a real film may be less pure, or that solid. With no Hubbard U, rev-vdW-DF2 forms CoO from its elements with a static energy of -1.58 eV, 32% less in size than r²SCAN+rVV10's -2.33, so it may miss an oxide. The precursor's carbon has no sink in the model's main runs, so any that stays shuts the face, and limits the growth by assumption. A lack of deposition by the precursor alone, or a window's upper end, is therefore no sign that it's stable. In the other limit, if its carbon can also become graphite with no barrier, which may be too easy, the precursor alone first goes on depositing at 50 °C in rev-vdW-DF2. Only bare C atoms and chains become graphite, so any other fragments can jam the face, and delay that by over 100 K. CoO leaves as fast as its vapour pressure in the model allows at 650 °C in RPBE. That rate is an upper bound, and the pressure can be several powers of ten off, so any etching, onset or end of growth there is unsure.", "r²SCAN+rVV10": 0.0, "RPBE": 0.0}, {"member": "CoCp(CO)2", "note": "With shared crowding, 125 K. The precursor's own deposition leaves 25 K of rev-vdW-DF2's window if its carbon can also become graphite with no barrier. At 300 °C rev-vdW-DF2 favours solid C after CoCp(CO)2, by 1.13 eV an atom; and Co3O4 after O3, by 0.84 eV an atom. The model keeps such atoms on top, for another dose to remove, so a real film may be less pure, or that solid. With no Hubbard U, rev-vdW-DF2 forms CoO from its elements with a static energy of -1.58 eV, 32% less in size than r²SCAN+rVV10's -2.33, so it may miss an oxide. The precursor's carbon has no sink in the model's main runs, so any that stays shuts the face, and limits the growth by assumption. A lack of deposition by the precursor alone, or a window's upper end, is therefore no sign that it's stable. In the other limit, if its carbon can also become graphite with no barrier, which may be too easy, the precursor alone first goes on depositing at 225 °C in rev-vdW-DF2. Only bare C atoms and chains become graphite, so any other fragments can jam the face, and delay that by over 100 K. CoO leaves as fast as its vapour pressure in the model allows at 650 °C in RPBE. That rate is an upper bound, and the pressure can be several powers of ten off, so any etching, onset or end of growth there is unsure. At 175 °C in rev-vdW-DF2; 200 °C in r²SCAN+rVV10 the cycles don't settle, but swing, and their mean is given. Such swings need the model's uniform layer, and may not be real.", "rev-vdW-DF2": 225.0, "r²SCAN+rVV10": 275.0, "optB88-vdW": 200.0, "RPBE": 150.0}, {"member": "CoCp2", "note": "With shared crowding, 125 K. The precursor's own deposition leaves 25 K of rev-vdW-DF2's window if its carbon can also become graphite with no barrier. At 300 °C rev-vdW-DF2 favours solid C after CoCp2, by 0.90 eV an atom; and Co3O4 after O3, by 0.84 eV an atom. The model keeps such atoms on top, for another dose to remove, so a real film may be less pure, or that solid. With no Hubbard U, rev-vdW-DF2 forms CoO from its elements with a static energy of -1.58 eV, 32% less in size than r²SCAN+rVV10's -2.33, so it may miss an oxide. The precursor's carbon has no sink in the model's main runs, so any that stays shuts the face, and limits the growth by assumption. A lack of deposition by the precursor alone, or a window's upper end, is therefore no sign that it's stable. In the other limit, if its carbon can also become graphite with no barrier, which may be too easy, the precursor alone first goes on depositing at 200 °C in rev-vdW-DF2. Only bare C atoms and chains become graphite, so any other fragments can jam the face, and delay that by over 100 K. CoO leaves as fast as its vapour pressure in the model allows at 650 °C in RPBE. That rate is an upper bound, and the pressure can be several powers of ten off, so any etching, onset or end of growth there is unsure. At 150 °C in rev-vdW-DF2; 175 °C in optB88-vdW the cycles don't settle, but swing, and their mean is given. Such swings need the model's uniform layer, and may not be real.", "rev-vdW-DF2": 250.0, "r²SCAN+rVV10": 250.0, "optB88-vdW": 200.0, "RPBE": 0.0}, {"member": "CoH(PF3)4", "note": "With no Hubbard U, rev-vdW-DF2 forms CoO from its elements with a static energy of -1.58 eV, 32% less in size than r²SCAN+rVV10's -2.33, so it may miss an oxide. CoO leaves as fast as its vapour pressure in the model allows at 650 °C in RPBE. That rate is an upper bound, and the pressure can be several powers of ten off, so any etching, onset or end of growth there is unsure. Growth counts as self-limited at 500 to 600 °C in rev-vdW-DF2, though it's unlimited at a lower temperature. Only thresholds tell the two apart, so it may still rise in step with the dose. ", "rev-vdW-DF2": 0.0, "r²SCAN+rVV10": 100.0, "optB88-vdW": 0.0, "RPBE": 0.0}]}]}